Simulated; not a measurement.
{"formula": "SrNb4O11", "space_group": "P6_322", "property": "effective masses", "method": {"name": "r²SCAN without spin–orbit coupling or phonons, as the bare bands' conductivity masses, averaged over each edge's carriers at 300 K", "program": "The DFT code and BoltzTraP2 26.3.1", "known_error": "We have no test on bands as narrow as its holes', whose masses depend strongly on the functional, and whose real carriers often hop as small polarons, while in our tests the electrons' masses of 12 semiconductors were 8% off HSE06's."}, "notes": ["A carrier's mass is the harmonic mean over directions.", "The distance to the next band is the least at one k-point, among the states within 0.1 eV of the edge.", "Coordinates of k are in the reciprocal axes of the conventional cell.", "The remaining notes are on the crystal's structure and ground state.", "In a wide-gap oxide of Ti, V, Nb, Ta, Mo or W, the gap in r²SCAN is typically 0 to 15% below the measured edge of absorption, by our tests."], "values": {"electron_mass_mₑ": 2.8, "electron_masses_by_direction_mₑ": {"in the ab plane": 9.6, "along c": 1.2}, "electron_density_of_states_mass_mₑ": 7.8, "effective_density_of_conduction_states_at_300_K_per_cm3": 5.5e+20, "conduction_bottom_at": "near k = (0.32, 0.32, 0.17)", "distance_to_the_next_conduction_band_eV": 0.0, "hole_mass_mₑ": 3.5, "hole_masses_by_direction_mₑ": {"in the ab plane": 2.6, "along c": 9.6}, "hole_density_of_states_mass_mₑ": 4.1, "effective_density_of_valence_states_at_300_K_per_cm3": 2.1e+20, "valence_top_at": "A", "distance_to_the_next_valence_band_eV": 0.0}, "structure": {"cell": {"a": 6.28, "c": 12.35}, "sites": [["Sr", "2c", "1/3", "2/3", 0.25], ["Nb", "2d", "1/3", "2/3", 0.75], ["Nb", "6g", 0.6446, 0, 0], ["O", "4f", "1/3", "2/3", 0.0346], ["O", "6g", 0.2425, 0, 0], ["O", "12i", 0.0626, 0.4367, 0.6538]], "relaxed_in": "r²SCAN", "starting_structure": "a guess, made by putting other elements into another crystal's structure, and relaxing or resizing it with learned potentials"}, "ground_state": {"method": "r²SCAN", "program": "dft", "energy_above_hull_meV_per_atom": 0, "magnetic_order": "none"}, "notes_on_the_results": {"notes": ["Two bands meet at the valence top."]}, "run_times": {"this_property": ["r²SCAN single point with band energies, 6 runs (32 atoms, 32 k-points): from 16 s (bands at 24 k-points) to 1.8 min (bands at 320 k-points) on 16 vCPUs (AMD EPYC), summing to 6.0 min.", "r²SCAN single point with band energies (32 atoms, 32 k-points, bands at 2 k-points): 22 s on 4 vCPUs (AMD EPYC).", "BoltzTraP2, band interpolation and Boltzmann transport (32 atoms, 13 bands, 602 irreducible k-points): 27 s on 4 vCPUs (AMD EPYC).", "Together these used 1.7 vCPU-hours."]}}